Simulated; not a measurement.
{"formula": "La2VIr4Si3", "space_group": "P-4m2", "property": "orbital make-up of the electronic states", "method": {"name": "r²SCAN, with Löwdin's projections of the states", "program": "our DFT code", "known_error": "In our tests on 61 crystals, our DFT code and VASP agreed within 0.05 eV on a centre and 1 point on a share nine times in ten, but another choice of orbitals often changes a share by 10 to 60% of itself, and typically moves a centre by 0.1 eV, or by 0.3 for an early metal's d and 0.7 for a metal's p."}, "notes": ["Our DFT code projects the states on free atoms' orbitals, made orthogonal by Löwdin's method, and our own script averages over energy, so counts and shares are approximate.", "A shell's centre is the mean energy of the middle 80% of its filled states, over all its element's atoms, and its marks are the means around their 10% and 90% points. Its count includes its share of the bonds, so a formally empty shell has one too.", "Energies are from the Fermi level, and states are counted down to −12 eV, or −17 for La 5d, V 3d and Si 3p. A shell may have gaps between its marks, so its centre is a mean and needn't be a level. Weight in a distant band can pull a mark far out, and the centre too.", "Densities of states are of both spins, and are converged to about 5%, except beside narrow peaks and in dips. Those at the Fermi level are averaged over about 0.1 eV, so beside a steep edge they take in its tail.", "The rest of the states lies in shells that aren't named, such as most elements' outer s, or in no orbital, as between the atoms. Most metals' empty p shells aren't projected on, so their neighbours' counts and shares take in part of that weight.", "The d shell of La is wide enough to take in part of the neighbours' states, so its weight in the filled states and at the Fermi level can be too high.", "The f shell of La is empty in the free atom, so its count is mixed in from other states, and its weight in the filled states and at the Fermi level depends much on the projection.", "These states are calculated without spin–orbit coupling, which would split Ir 5d.", "The remaining notes are on the crystal's structure and ground state.", "r²SCAN can give a metal moments that are too large, or that the real one lacks, and can choose the wrong order."], "caution": "The crystal's structure or ground state is in some doubt; see the notes after the results.", "structure": {"cell": {"a": 4.166, "c": 10.227}, "sites": [["La", "2g", 0, 0.5, 0.2486], ["V", "1a", 0, 0, 0], ["Ir", "1c", 0.5, 0.5, 0.5], ["Ir", "1d", 0, 0, 0.5], ["Ir", "2g", 0, 0.5, 0.8676], ["Si", "1b", 0.5, 0.5, 0], ["Si", "2g", 0, 0.5, 0.624]], "relaxed_in": "r²SCAN", "starting_structure": "a guess, made by putting other elements into another crystal's structure, and relaxing or resizing it with learned potentials"}, "values": {"filled_shells": {"La 5d": {"electrons_per_atom": 2.3, "centre_eV": -2.87, "lower_mark_eV": -7.6, "upper_mark_eV": -0.3}, "La 4f": {"electrons_per_atom": 0.2, "centre_eV": -2.22, "lower_mark_eV": -5.1, "upper_mark_eV": -0.3}, "V 3d": {"electrons_per_atom": 3.8, "centre_eV": -2.24, "lower_mark_eV": -4.6, "upper_mark_eV": -0.4}, "Ir 5d": {"electrons_per_atom": 8.0, "centre_eV": -3.37, "lower_mark_eV": -5.4, "upper_mark_eV": -1.6}, "Si 3p": {"electrons_per_atom": 2.8, "centre_eV": -4.06, "lower_mark_eV": -6.7, "upper_mark_eV": -0.8}}, "states_at_the_fermi_level_per_eV_per_atom": 0.44, "mean_states_per_eV_per_atom_in_ranges_from_the_fermi_level": {"−1.5 to 0 eV": 0.58, "−0.3 to 0 eV": 0.53, "0 to 0.3 eV": 0.53, "0 to 1.5 eV": 0.59}, "shares_at_the_fermi_level_percent": {"Ir 5d": 24, "La 5d": 23, "V 3d": 20, "Si 3p": 19, "La 4f": 4, "the rest": 11}, "states_at_the_fermi_level_per_eV_per_atom_of_its_element": {"La 5d": 0.49, "La 4f": 0.078, "V 3d": 0.89, "Ir 5d": 0.26, "Si 3p": 0.27}}, "ground_state": {"method": "r²SCAN", "program": "our DFT code", "energy_above_hull_meV_per_atom": 12, "magnetic_order": "antiferromagnetic"}, "notes_on_the_results": {"notes": ["Within 1.5 eV of the Fermi level the density of states, per eV and atom and averaged over about 0.1 eV, is highest (0.82) at +1.15 eV. Within 1.5 eV of the Fermi level it is lowest (0.35) at +0.75 eV.", "The remaining notes are on the crystal's structure and ground state.", "In its magnetic order, a distortion shifts atoms by up to 0.02 Å, which is averaged out in the structure that is given."]}, "run_times": {"this_property": ["Our DFT code, r²SCAN single point with density of states (40 atoms, 81 k-points, 400-point k-mesh for the density of states, spin-polarised): 13 min on 16 vCPUs (AMD EPYC)."]}}